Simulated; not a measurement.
{"title": "Ar dissolved in CuAl₂, between its sites and at its vacancies", "series": ["Ar in intermetallic compounds, at vacancies", "Ar in intermetallic compounds, between the sites", "Light impurities in CuAl₂, at Al vacancies", "Light impurities in CuAl₂, at Cu vacancies", "Light impurities in CuAl₂, between the sites"], "method": "Plane-wave PAW DFT in VASP 6.6.1, in a neutral periodic cell of the ideal crystal, of fixed size, with no spin–orbit coupling. The supercells have no spin, though PBEsol tested the guest's main structures for a moment. The learned potentials PET-MAD-S 1.6 and PET-OMat-S 1.0 proposed structures and shaped the optimiser's steps, and give none of the values. r²SCAN relaxed them with quicker settings: a coarse 2×2×2 k-mesh, a smearing of 0.2 eV, a cutoff of 400 eV, and softer PAW datasets, some with fewer semicore shells. Those also gave the guest's force constants, by central differences with the host held still. Its final energies are single points at 500 eV, with the recommended or harder datasets, on a 5×5×5 mesh in the coarse mesh's density (Harris's energy), extrapolated from a smearing of 0.1 eV to none. For those each structure was given any symmetry that it had within 0.1 Å, and stretched to those datasets' lattice, which was relaxed at 800 eV. r²SCAN+rVV10, PBEsol and RPBE gave single points at those structures on the coarse mesh, stretched to each one's own lattice (for r²SCAN+rVV10 only to first order, by the pressure), and take r²SCAN's correction for the mesh and its force constants. Each relaxed its own gases and elements.", "search": "Each potential relaxed the guest from starts all over the crystal and within 2.8 Å of each vacancy, and shook the lowest forms. Forms with a neighbour of another element in the vacancy, and the guest at that neighbour's site, were also sought. r²SCAN screened the unlike low ones by single points, and relaxed the likeliest. A lower form can be missed, and the guest meets no other defect or guest. Twenty random cases were searched again, harder and from another seed but with the same potentials. They gave no lower interstitial, and one trap that was 0.04 eV lower. ", "definitions": "A solution energy is that of putting one guest atom in the crystal, in the lowest form found, and is positive where that costs energy. It's static unless it has the zero-point energies, of the guest and the gas alone. At a vacancy the guest may take the empty site or lie beside it, and the removed atom joins its own pure element (face-centred cubic Al; face-centred cubic Cu), so those energies are lower in a crystal that is poor in that element, and the sites are not for one equilibrium. A binding energy is that gained when an interstitial guest meets a vacancy that is already there. A solubility is the guests per host atom in equilibrium with 1 bar of each named gas, for an ideal gas and guests that don't meet. Above about −2 it only says how far the guest's activity must fall for the solution to be dilute, and any compound that the guest forms with the host would cap it. Values at a temperature count the guest's own harmonic vibrations and its equivalent places, but not the host's vibrations, expansion, melting or changes of phase, which can be worth a decade or two. A relaxation volume is the defect's swelling of the crystal at a fixed shape: the rise in the cell's pressure times its volume, over the bulk modulus for an even scaling of the perfect crystal. A free crystal's can differ much where the crystal is anisotropic or its atoms shift under pressure, and a small one even in sign. The strain energy is roughly what the even swelling would release, and hasn't been taken off.", "known_errors": "We found no sound measurement for this sort of guest and host, so these values are unchecked. In tests, a still finer mesh moved solution and binding energies by up to 0.07 eV (6%) in eight cases, harder datasets at 600 eV by up to 0.04 eV (1%) in six, and a self-consistent density moved five solution energies by up to 0.03 eV (1%). Seventeen metals' vacancies were within 3% of a second program's. The fine mesh's own correction can be 0.6 eV (20 to 60%), so the other methods, which borrow it, aren't wholly independent. The cell's size wasn't tested. Relaxation volumes come from the coarse mesh, and were up to 12% off for five interstitials, and probably about 20% for copper's vacancy, though one doubtful test gave 50%.", "doubts": ["Some of these results are doubtful; see the notes after them."], "host": {"name": "CuAl₂", "structure": "the θ phase", "space_group": "I4/mcm (140)", "r²SCAN lattice constants, Å": [5.994, 5.994, 4.793], "r²SCAN bulk modulus, under a uniform stretch with no relaxation, GPa": 113, "supercell": "96 sites, about 12 Å or more from their images", "formation energy, eV per atom": {"r²SCAN": -0.16, "r²SCAN+rVV10": -0.15, "PBEsol": -0.17, "RPBE": -0.15}, "r²SCAN mean Bader charges, e": {"Cu": -2.06, "Al": 1.03}}, "forms": {"as an interstitial": {"solution energy, eV": {"from Ar gas": {"static": {"r²SCAN": 6.2, "r²SCAN+rVV10": 6.14, "PBEsol": 5.92, "RPBE": 5.92}, "with zero-point energies": {"r²SCAN": 6.23, "r²SCAN+rVV10": 6.17, "PBEsol": 5.95, "RPBE": 5.95}}}, "agreement": "r²SCAN, r²SCAN+rVV10, PBEsol and RPBE put the static solution energy from Ar gas from 5.92 to 6.20 eV, a spread of 5% of r²SCAN's value.", "log₁₀ of the solubility in this form": {"under Ar": {"100 °C": {"r²SCAN": -90.9, "r²SCAN+rVV10": -90.1, "PBEsol": -87.1, "RPBE": -87.1}, "400 °C": {"r²SCAN": -53.4, "r²SCAN+rVV10": -53.0, "PBEsol": -51.4, "RPBE": -51.3}, "800 °C": {"r²SCAN": -36.0, "r²SCAN+rVV10": -35.7, "PBEsol": -34.7, "RPBE": -34.7}}}, "r²SCAN's lowest form": {"form": "The guest lies 1.81 Å from the nearest site, which is one of Al. Sites with no atom of their own within 0.7 Å: Al (1.8 Å from the guest), Al (1.8 Å from the guest), Al (1.8 Å from the guest), Al (1.8 Å from the guest). An atom of Al (2.6 Å from the guest) lies off the sites, or shares one. An atom of Al (2.6 Å from the guest) lies off the sites, or shares one. An atom of Al (2.6 Å from the guest) lies off the sites, or shares one. An atom of Al (2.6 Å from the guest) lies off the sites, or shares one.", "guest's nearest atoms' distances, Å": {"Al": [2.55, 2.55, 2.55, 2.55, 3.28, 3.28, 3.28, 3.28], "Cu": [3.09, 3.09, 3.09, 3.09]}, "guest's Bader charge, e": -0.34, "guest's Bader volume, Å³": 18.1, "quanta of the guest's vibrations, meV": [12, 27, 27], "relaxation volume, Å³": 38.6, "strain energy of the fixed cell, eV": 0.38, "atoms around the guest (x y z from it, Å)": "Al 1.56 -1.56 1.29; Al -1.56 1.56 1.29; Al -1.56 -1.56 -1.29; Al 1.56 1.56 -1.29; Cu 3.09 0.00 0.00; Cu -3.09 0.00 0.00; Cu 0.00 3.09 0.00; Cu 0.00 -3.09 0.00; Al 2.13 2.13 1.30; Al -2.13 -2.13 1.30; Al 2.13 -2.13 -1.30; Al -2.13 2.13 -1.30"}}, "at the Al vacancy": {"lone vacancy's formation energy, eV": {"r²SCAN": 1.35, "r²SCAN+rVV10": 1.43, "PBEsol": 1.52, "RPBE": 1.31}, "solution energy, with the making of the vacancy, eV": {"from Ar gas": {"static": {"r²SCAN": 5.0, "r²SCAN+rVV10": 4.91, "PBEsol": 4.68, "RPBE": 4.84}, "with zero-point energies": {"r²SCAN": 5.04, "r²SCAN+rVV10": 4.94, "PBEsol": 4.72, "RPBE": 4.87}}}, "binding energy, eV": {"static": {"r²SCAN": 2.54, "r²SCAN+rVV10": 2.66, "PBEsol": 2.76, "RPBE": 2.39}, "with zero-point energies": {"r²SCAN": 2.54, "r²SCAN+rVV10": 2.65, "PBEsol": 2.76, "RPBE": 2.38}}, "agreement": "r²SCAN, r²SCAN+rVV10, PBEsol and RPBE put the static binding energy from 2.39 to 2.76 eV, a spread of 15% of r²SCAN's value.", "log₁₀ of the vacancies per host atom that would trap half of the guests": {"100 °C": {"r²SCAN": -34.7, "r²SCAN+rVV10": -36.2, "PBEsol": -37.6, "RPBE": -32.5}, "400 °C": {"r²SCAN": -19.4, "r²SCAN+rVV10": -20.2, "PBEsol": -21.0, "RPBE": -18.2}, "800 °C": {"r²SCAN": -12.3, "r²SCAN+rVV10": -12.8, "PBEsol": -13.3, "RPBE": -11.5}}, "in r²SCAN": {"form": "The guest is on a site of Al, 0.45 Å from its centre.", "guest's nearest atoms' distances, Å": {"Al": [2.8, 3.03, 3.03, 3.03, 3.03, 3.14, 3.14, 3.2, 3.2, 3.59, 3.59], "Cu": [2.86, 2.86, 2.86, 2.86]}, "guest's Bader charge, e": -0.23, "guest's Bader volume, Å³": 17.6, "quanta of the guest's vibrations, meV": [20, 25, 26], "relaxation volume, Å³": 17.1, "strain energy of the fixed cell, eV": 0.07, "atoms around the guest (x y z from it, Å)": "Al -1.98 1.98 0.00; Cu -0.70 -2.48 1.22; Cu 2.48 0.70 1.22; Cu 2.48 0.70 -1.22; Cu -0.70 -2.48 -1.22; Al -1.62 -0.34 2.53; Al 0.34 1.62 2.53; Al -1.62 -0.34 -2.53; Al 0.34 1.62 -2.53; Al 1.49 2.76 0.00; Al -2.76 -1.49 0.00; Al 1.46 -1.46 2.44; Al 1.46 -1.46 -2.44"}}, "at the Cu vacancy": {"lone vacancy's formation energy, eV": {"r²SCAN": 1.16, "r²SCAN+rVV10": 1.17, "PBEsol": 1.15, "RPBE": 1.02}, "solution energy, with the making of the vacancy, eV": {"from Ar gas": {"static": {"r²SCAN": 5.66, "r²SCAN+rVV10": 5.56, "PBEsol": 5.3, "RPBE": 5.34}, "with zero-point energies": {"r²SCAN": 5.7, "r²SCAN+rVV10": 5.6, "PBEsol": 5.34, "RPBE": 5.37}}}, "binding energy, eV": {"static": {"r²SCAN": 1.7, "r²SCAN+rVV10": 1.74, "PBEsol": 1.77, "RPBE": 1.59}, "with zero-point energies": {"r²SCAN": 1.69, "r²SCAN+rVV10": 1.74, "PBEsol": 1.77, "RPBE": 1.59}}, "agreement": "r²SCAN, r²SCAN+rVV10, PBEsol and RPBE put the static binding energy from 1.59 to 1.77 eV, a spread of 11% of r²SCAN's value.", "log₁₀ of the vacancies per host atom that would trap half of the guests": {"100 °C": {"r²SCAN": -24.1, "r²SCAN+rVV10": -24.8, "PBEsol": -25.1, "RPBE": -22.7}, "400 °C": {"r²SCAN": -13.9, "r²SCAN+rVV10": -14.3, "PBEsol": -14.5, "RPBE": -13.1}, "800 °C": {"r²SCAN": -9.2, "r²SCAN+rVV10": -9.4, "PBEsol": -9.5, "RPBE": -8.7}}, "in r²SCAN": {"form": "The guest is on a site of Al, 0.45 Å from its centre. An atom of Al (2.8 Å from the guest) stands on a site of Cu.", "guest's nearest atoms' distances, Å": {"Al": [2.8, 2.81, 3.01, 3.02, 3.04, 3.07, 3.1, 3.2, 3.22, 3.29, 3.59], "Cu": [2.83, 2.84, 2.92]}, "guest's Bader charge, e": -0.24, "guest's Bader volume, Å³": 17.7, "quanta of the guest's vibrations, meV": [22, 22, 27], "relaxation volume, Å³": 24.2, "strain energy of the fixed cell, eV": 0.15, "atoms around the guest (x y z from it, Å)": "Al -2.02 1.94 0.00; Al -0.71 -2.45 1.18; Cu 2.46 0.67 -1.22; Cu 2.47 0.69 1.23; Cu -0.74 -2.56 -1.21; Al 0.31 1.58 -2.53; Al 0.34 1.62 2.53; Al -1.65 -0.36 -2.53; Al -1.66 -0.25 2.57; Al 1.47 2.73 -0.01; Al 1.42 -1.49 -2.44; Al -2.86 -1.48 -0.08; Al 1.55 -1.47 2.50"}}}, "notes_on_the_results": {"doubts": ["The fixed cell holds 0.38 eV of strain with the lowest interstitial, and in a larger one its energy would probably be lower by half of that or more."]}, "run_times": ["a perfect crystal, relaxed in r²SCAN in VASP, 4 runs (1 to 6 atoms): 50 to 1,471 s each on 32 vCPUs (AMD EPYC, Intel Xeon).", "a perfect crystal, relaxed in PBEsol in VASP, 3 runs (1 to 6 atoms): 27 to 657 s each on 32 vCPUs (AMD EPYC).", "a perfect crystal, relaxed in RPBE in VASP, 3 runs (1 to 6 atoms): 27 to 984 s each on 32 vCPUs (AMD EPYC, Intel Xeon).", "a perfect crystal, relaxed in r²SCAN+rVV10 in VASP, 3 runs (1 to 6 atoms): 52 to 1,586 s each on 32 vCPUs (AMD EPYC, Intel Xeon).", "a reference gas, relaxed in r²SCAN in VASP, with its vibrations (1 atoms): 55 s on 16 vCPUs (AMD EPYC).", "a reference gas, relaxed in PBEsol in VASP, with its vibrations (1 atoms): 25 s on 16 vCPUs (Intel Xeon).", "a reference gas, relaxed in RPBE in VASP, with its vibrations (1 atoms): 31 s on 16 vCPUs (AMD EPYC).", "a reference gas, relaxed in r²SCAN+rVV10 in VASP, with its vibrations (1 atoms): 80 s on 16 vCPUs (Intel Xeon).", "single points in r²SCAN and r²SCAN+rVV10 in VASP, with Bader charges by critic2, and r²SCAN's levels on the fine mesh, 10 runs (95 to 97 atoms): 1,627 to 6,244 s each on 32 vCPUs (AMD EPYC, Intel Xeon).", "a PBEsol single point in VASP, on the coarse mesh, 10 runs (95 to 97 atoms): 329 to 600 s each on 16 vCPUs (AMD EPYC, Intel Xeon).", "a RPBE single point in VASP, on the coarse mesh, 10 runs (95 to 97 atoms): 348 to 648 s each on 16 vCPUs (AMD EPYC, Intel Xeon).", "a search for forms and paths with the learned potential PET-MAD-S 1.6, which only proposes structures (97 atoms): 723 s on 8 vCPUs (Intel Xeon).", "a search for forms and paths with the learned potential PET-OMat-S 1.0, which only proposes structures (97 atoms): 509 s on 8 vCPUs (Intel Xeon).", "the choice of the next runs, with any further paths from the learned potential PET-MAD-S 1.6, 9 runs: 2 to 5 s each on 4 vCPUs (AMD EPYC, Intel Xeon).", "a r²SCAN single point in VASP, to screen a proposed structure, 62 runs (95 to 97 atoms): 299 to 697 s each on 16 vCPUs (AMD EPYC, Intel Xeon).", "a r²SCAN relaxation in VASP, with the guest's force constants, 7 runs (96 to 97 atoms): 1,266 to 2,683 s each on 32 vCPUs (AMD EPYC, Intel Xeon).", "a r²SCAN search for a saddle in VASP, with the guest's force constants and a descent to its ends, 4 runs (97 atoms): 1,974 to 6,913 s each on 32 vCPUs (AMD EPYC).", "a r²SCAN search for a saddle in VASP, from an elastic band, with the guest's force constants and a descent to its ends (97 atoms): 9,536 s on 32 vCPUs (AMD EPYC).", "PBEsol single points in VASP, with and without spin, 4 runs (96 to 97 atoms): 972 to 1,653 s each on 16 vCPUs (AMD EPYC, Intel Xeon).", "a search for single sites' forms with the learned potential PET-MAD-S 1.6, which only proposes structures, 2 runs (95 atoms): 163 to 310 s each on 4 vCPUs (AMD EPYC).", "a search for single sites' forms with the learned potential PET-OMat-S 1.0, which only proposes structures, 2 runs (95 atoms): 153 to 224 s each on 4 vCPUs (AMD EPYC).", "a r²SCAN relaxation in VASP, 2 runs (95 atoms): 719 to 794 s each on 32 vCPUs (AMD EPYC, Intel Xeon).", "a search for the guest's forms at a vacancy with the learned potential PET-MAD-S 1.6, which only proposes structures, 4 runs (96 atoms): 84 to 168 s each on 8 vCPUs (AMD EPYC, Intel Xeon).", "a search for the guest's forms at a vacancy with the learned potential PET-OMat-S 1.0, which only proposes structures, 2 runs (96 atoms): 123 to 266 s each on 8 vCPUs (AMD EPYC, Intel Xeon)."]}